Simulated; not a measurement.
{"series": "Diffusion of Zn along the Σ11 (113)[1-10] symmetric tilt boundary of metals", "what_changes": "the host", "about": "These values are gathered from the members' own records, and the series may have further members that aren't given here. A pair of members is compared in the methods that have both. The methods disagree on it if two put it in opposite orders, each by more than any stated margin, and it's otherwise too close to tell if one is within that margin. Signs are counted likewise. A percentage is null where the mean size is within the margin. Agreement between methods doesn't show that they're right.", "quantities": [{"quantity": "activation energy in the easiest direction, in eV", "methods_and_checks": ["r²SCAN forms and saddles in the DFT code, from a learned potential's search, with the other methods as single points on those structures, scaled to their own lattices. They're at 0 K, with one defect in a small periodic cell. Each activation energy counts from the lowest state in its own cell, so a boundary that binds the mover can have a higher one than the crystal and still carry more. H, B, C, N and O were made to travel only as interstitials. This sort missed its lab check, of activation energies in metals. Differences between guests in one metal were off by 0.41 eV, or 148% of their measured size. Differences between metals' self-diffusion were off by 0.50 eV, or 54% of their measured size. Most guests' measurements are of the triple product, which includes segregation, and were compared with the route's top over the guest in the perfect crystal. The median of three of our higher-energy boundaries stood for a polycrystal. Each was taken in its easiest direction, though a real polycrystal needs the harder ones too."], "members": [{"member": "Al (fcc)", "r²SCAN": 0.99, "PBEsol": 0.93, "RPBE": 0.79}, {"member": "Cu (fcc)", "r²SCAN": 1.28, "PBEsol": 1.37, "RPBE": 1.09}, {"member": "Mo (bcc)", "r²SCAN": 1.63, "PBEsol": 1.57, "RPBE": 1.5}, {"member": "Rh (fcc)", "r²SCAN": 2.33, "PBEsol": 2.59, "RPBE": 2.14}, {"member": "Ir (fcc)", "r²SCAN": 2.7, "PBEsol": 2.9, "RPBE": 2.49}], "agreement": {"margin": 0.05, "all methods": {"on_each_member's_sign": {"agree": 5, "disagree": 0}, "on_each_pair's_order": {"agree": 10, "disagree": 0}}, "PBEsol against r²SCAN": {"on_each_member's_sign": {"agree": 5, "disagree": 0}, "on_each_pair's_order": {"agree": 10, "disagree": 0}, "mean_difference": 0.086, "mean_absolute_difference_as_percent_of_the_mean_size": 7.5, "mean_absolute_difference_in_changes_between_members_as_percent_of_their_mean_size": 20.1}, "RPBE against r²SCAN": {"on_each_member's_sign": {"agree": 5, "disagree": 0}, "on_each_pair's_order": {"agree": 10, "disagree": 0}, "mean_difference": -0.184, "mean_absolute_difference_as_percent_of_the_mean_size": 10.3, "mean_absolute_difference_in_changes_between_members_as_percent_of_their_mean_size": 3.8}}}, {"quantity": "segregation energy of the lowest state, in eV (negative where it's bound)", "methods_and_checks": ["r²SCAN forms and saddles in the DFT code, from a learned potential's search, with the other methods as single points on those structures, scaled to their own lattices. They're at 0 K, with one defect in a small periodic cell. Each activation energy counts from the lowest state in its own cell, so a boundary that binds the mover can have a higher one than the crystal and still carry more. H, B, C, N and O were made to travel only as interstitials. This sort missed its lab check, of activation energies in metals. Differences between guests in one metal were off by 0.41 eV, or 148% of their measured size. Differences between metals' self-diffusion were off by 0.50 eV, or 54% of their measured size. Most guests' measurements are of the triple product, which includes segregation, and were compared with the route's top over the guest in the perfect crystal. The median of three of our higher-energy boundaries stood for a polycrystal. Each was taken in its easiest direction, though a real polycrystal needs the harder ones too."], "members": [{"member": "Al (fcc)", "r²SCAN": -0.07, "PBEsol": -0.07, "RPBE": -0.06}, {"member": "Cu (fcc)", "r²SCAN": -0.08, "PBEsol": -0.08, "RPBE": -0.07}, {"member": "Mo (bcc)", "r²SCAN": -0.72, "PBEsol": -0.58, "RPBE": -0.54}, {"member": "Rh (fcc)", "r²SCAN": -0.13, "PBEsol": -0.15, "RPBE": -0.13}, {"member": "Ir (fcc)", "r²SCAN": -0.24, "PBEsol": -0.26, "RPBE": -0.23}], "agreement": {"margin": 0.05, "all methods": {"on_each_member's_sign": {"agree": 5, "disagree": 0}, "on_each_pair's_order": {"agree": 8, "disagree": 0, "too_close_to_tell": 2}}, "PBEsol against r²SCAN": {"on_each_member's_sign": {"agree": 5, "disagree": 0}, "on_each_pair's_order": {"agree": 8, "disagree": 0, "too_close_to_tell": 2}, "mean_difference": 0.02, "mean_absolute_difference_as_percent_of_the_mean_size": 14.5, "mean_absolute_difference_in_changes_between_members_as_percent_of_their_mean_size": 23.3}, "RPBE against r²SCAN": {"on_each_member's_sign": {"agree": 5, "disagree": 0}, "on_each_pair's_order": {"agree": 8, "disagree": 0, "too_close_to_tell": 2}, "mean_difference": 0.042, "mean_absolute_difference_as_percent_of_the_mean_size": 16.9, "mean_absolute_difference_in_changes_between_members_as_percent_of_their_mean_size": 24.7}}}, {"quantity": "activation energy in the easiest direction less the perfect crystal's, in eV", "methods_and_checks": ["r²SCAN forms and saddles in the DFT code, from a learned potential's search, with the other methods as single points on those structures, scaled to their own lattices. They're at 0 K, with one defect in a small periodic cell. Each activation energy counts from the lowest state in its own cell, so a boundary that binds the mover can have a higher one than the crystal and still carry more. H, B, C, N and O were made to travel only as interstitials. This sort missed its lab check, of activation energies in metals. Differences between guests in one metal were off by 0.41 eV, or 148% of their measured size. Differences between metals' self-diffusion were off by 0.50 eV, or 54% of their measured size. Most guests' measurements are of the triple product, which includes segregation, and were compared with the route's top over the guest in the perfect crystal. The median of three of our higher-energy boundaries stood for a polycrystal. Each was taken in its easiest direction, though a real polycrystal needs the harder ones too."], "members": [{"member": "Al (fcc)", "r²SCAN": -0.42, "PBEsol": -0.36, "RPBE": -0.38}, {"member": "Cu (fcc)", "r²SCAN": -0.62, "PBEsol": -0.64, "RPBE": -0.55}, {"member": "Mo (bcc)", "r²SCAN": -2.72, "PBEsol": -2.61, "RPBE": -2.42}, {"member": "Rh (fcc)", "r²SCAN": -1.15, "PBEsol": -1.22, "RPBE": -1.1}, {"member": "Ir (fcc)", "r²SCAN": -1.41, "PBEsol": -1.53, "RPBE": -1.38}], "agreement": {"margin": 0.05, "all methods": {"on_each_member's_sign": {"agree": 5, "disagree": 0}, "on_each_pair's_order": {"agree": 10, "disagree": 0}}, "PBEsol against r²SCAN": {"on_each_member's_sign": {"agree": 5, "disagree": 0}, "on_each_pair's_order": {"agree": 10, "disagree": 0}, "mean_difference": -0.008, "mean_absolute_difference_as_percent_of_the_mean_size": 6.0, "mean_absolute_difference_in_changes_between_members_as_percent_of_their_mean_size": 10.9}, "RPBE against r²SCAN": {"on_each_member's_sign": {"agree": 5, "disagree": 0}, "on_each_pair's_order": {"agree": 10, "disagree": 0}, "mean_difference": 0.098, "mean_absolute_difference_as_percent_of_the_mean_size": 7.8, "mean_absolute_difference_in_changes_between_members_as_percent_of_their_mean_size": 10.6}}}, {"quantity": "activation energy of that mover's dilute flux in the easiest direction less the perfect crystal's, in eV (with the segregation energy counted)", "methods_and_checks": ["r²SCAN forms and saddles in the DFT code, from a learned potential's search, with the other methods as single points on those structures, scaled to their own lattices. They're at 0 K, with one defect in a small periodic cell. Each activation energy counts from the lowest state in its own cell, so a boundary that binds the mover can have a higher one than the crystal and still carry more. H, B, C, N and O were made to travel only as interstitials. This sort missed its lab check, of activation energies in metals. Differences between guests in one metal were off by 0.41 eV, or 148% of their measured size. Differences between metals' self-diffusion were off by 0.50 eV, or 54% of their measured size. Most guests' measurements are of the triple product, which includes segregation, and were compared with the route's top over the guest in the perfect crystal. The median of three of our higher-energy boundaries stood for a polycrystal. Each was taken in its easiest direction, though a real polycrystal needs the harder ones too."], "members": [{"member": "Al (fcc)", "r²SCAN": -0.49, "PBEsol": -0.42, "RPBE": -0.44}, {"member": "Cu (fcc)", "r²SCAN": -0.7, "PBEsol": -0.72, "RPBE": -0.62}, {"member": "Mo (bcc)", "r²SCAN": -3.44, "PBEsol": -3.18, "RPBE": -2.95}, {"member": "Rh (fcc)", "r²SCAN": -1.28, "PBEsol": -1.37, "RPBE": -1.22}, {"member": "Ir (fcc)", "r²SCAN": -1.65, "PBEsol": -1.79, "RPBE": -1.61}], "agreement": {"margin": 0.05, "all methods": {"on_each_member's_sign": {"agree": 5, "disagree": 0}, "on_each_pair's_order": {"agree": 10, "disagree": 0}}, "PBEsol against r²SCAN": {"on_each_member's_sign": {"agree": 5, "disagree": 0}, "on_each_pair's_order": {"agree": 10, "disagree": 0}, "mean_difference": 0.016, "mean_absolute_difference_as_percent_of_the_mean_size": 7.7, "mean_absolute_difference_in_changes_between_members_as_percent_of_their_mean_size": 14.0}, "RPBE against r²SCAN": {"on_each_member's_sign": {"agree": 5, "disagree": 0}, "on_each_pair's_order": {"agree": 10, "disagree": 0}, "mean_difference": 0.144, "mean_absolute_difference_as_percent_of_the_mean_size": 9.5, "mean_absolute_difference_in_changes_between_members_as_percent_of_their_mean_size": 13.6}}}]}